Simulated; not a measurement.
{"title": "Ordered monolayers of R–SiMe₂(NMe₂) (R = butyl) on hydroxylated wurtzite ZnO(0001), with 5.6 bridging OH per nm²", "method": "Plane-wave PAW DFT in VASP 6.6.1, at 0 K with no vibrations. rev-vdW-DF2 relaxed the structures, and r²SCAN+rVV10, optB88-vdW and BEEF-vdW are single points on those. The three vdW-DFs use VASP's recommended PAW datasets at 500 eV, and r²SCAN+rVV10 harder ones at 600 eV. The single points have real-space projectors, a dipole correction and on a metal a finer mesh of k-points than the relaxations. Smearing is Gaussian, of 0.15 eV on a metal and otherwise 0.03, and energies are extrapolated to none. At each density, rigid molecules with extended chains were packed from random starts, the learned potential PET-MAD-S with D3 relaxed and varied the best of those, and DFT relaxed the lowest few. The free molecule is the lowest of up to four conformers, with its chain extended.", "known_errors": "This kind of calculation missed our marks against measured monolayers, each of which was compared at its measured density, or else at the one with the lowest energy per molecule. For 33 layers the change of work function was off by 0.5 to 0.6 eV (69 to 87%, by the functional), mostly too negative, which is about as poor as guessing one value. Only 8 of those were measured from a clean face, and there rev-vdW-DF2 was off by 0.4 eV (56%). The tilts of 22 were off by 23° (109%), mostly too large. The thicknesses of 13 were off by 18%, and the densities of 18 by 19%, both mostly too small. The energies are unchecked. A second, harder search of 55 random layers found a packing over 0.1 eV lower for 3 of them, by up to 0.3 eV (16%). It moved their changes of work function, which depend strongly on the packing, by about 0.14 eV (12%) on average, and by up to 1.6 eV. Finer k-points moved 16 layers' energies by at most 0.02 eV (0.3% on average). The layer is a perfect crystal with at most three molecules in its cell, on a flat face. So small a cell can space the heads unevenly, which overstates a layer's crowding. A real layer has disordered chains, domains and pinholes, and may rebuild the face, as thiolates do on Cu, Ag and Au by binding adatoms. The search started from the stated form of the head, with acidic protons free to move, so another form may be lower. No barrier to forming the layer, or to its falling apart, was calculated. The energies leave out the entropy that a gas loses on binding, and any solvent, so they don't by themselves say which density forms. ", "face": {"name": "hydroxylated wurtzite ZnO(0001), with 5.6 bridging OH per nm²", "made": "The slab was cut from the bulk crystal, with 4 bilayers, of which the lowest 2 are held. It has one OH for every two top Zn, at places that were sought with the learned potential PET-MAD and ranked in r²SCAN+rVV10. Its back has H on half of the O, which fills its bands. It keeps the lattice constants of r²SCAN+rVV10, and was relaxed again in each layer's own cell.", "caveat": "The slab is undoped, so the field of the crystal's spontaneous polarisation isn't screened by carriers."}, "molecule": {"formula": "C₈H₂₁NSi", "smiles": "CN(C)[Si](C)(C)CCCC", "R": "butyl"}, "equation": "O–H* + R–SiMe₂(NMe₂) → O–SiMe₂R* + HNMe₂", "notation": "* marks what is on the face, and a negative energy is downhill from the clean face and the gas. A tilt is from the face's normal, and the thickness runs from the clean face's highest atom to each molecule's highest, both other than H, and is averaged over the cell's molecules. The change of work function is that of the vacuum level over the face, against that under the slab. It leaves out band bending.", "layers": [{"molecules_per_nm²": 2.77, "area_per_molecule_Å²": 36.0, "molecules_in_the_cell": 1, "k_points": "3×3", "energy_of_the_equation_per_molecule_eV": {"rev-vdW-DF2": -1.13, "r²SCAN+rVV10": -1.26, "optB88-vdW": -1.37, "BEEF-vdW": -1.04}, "energy_per_area_in_rev-vdW-DF2_eV_per_nm²": -3.1, "change_of_work_function_eV": {"rev-vdW-DF2": 0.79, "r²SCAN+rVV10": 0.84, "optB88-vdW": 0.79, "BEEF-vdW": 0.81}, "tilt_of_each_tail_degrees": [29], "thickness_Å": 6.1, "gauche_bonds_within_the_cell's_tails": 0, "each_molecule's_bonds_to_the_face_Å": ["Si–O 1.65"], "packings_relaxed_with_the_potential": 75, "DFT's_other_packings_above_it_eV_per_molecule": [0.06, 0.13]}, {"molecules_per_nm²": 2.22, "area_per_molecule_Å²": 45.1, "molecules_in_the_cell": 2, "k_points": "2×2", "energy_of_the_equation_per_molecule_eV": {"rev-vdW-DF2": -1.08, "r²SCAN+rVV10": -1.22, "optB88-vdW": -1.32, "BEEF-vdW": -0.98}, "energy_per_area_in_rev-vdW-DF2_eV_per_nm²": -2.4, "change_of_work_function_eV": {"rev-vdW-DF2": 0.67, "r²SCAN+rVV10": 0.72, "optB88-vdW": 0.67, "BEEF-vdW": 0.69}, "tilt_of_each_tail_degrees": [45, 60], "thickness_Å": 4.7, "gauche_bonds_within_the_cell's_tails": 0, "each_molecule's_bonds_to_the_face_Å": ["Si–O 1.65", "Si–O 1.65"], "packings_relaxed_with_the_potential": 78, "DFT's_other_packings_above_it_eV_per_molecule": [0.01, 0.08]}], "between_the_densities": {"molecules_per_nm²_with_the_lowest_energy_per_molecule": {"rev-vdW-DF2": 2.77, "r²SCAN+rVV10": 2.77, "optB88-vdW": 2.77, "BEEF-vdW": 2.77}, "one_density_is_within_0.05_eV_of_the_lowest_in_every_method": true, "energy_of_each_added_molecule_eV": {"from 2.22 to 2.77 per nm²": {"rev-vdW-DF2": -1.3, "r²SCAN+rVV10": -1.4, "optB88-vdW": -1.6, "BEEF-vdW": -1.3}}, "note": "An added molecule's energy is a small difference between two layers, which magnifies their errors several times."}, "structure_of_one_layer": {"molecules_per_nm²": 2.77, "cell_Å": [[5.587, 3.226, 0.0], [0.0, 6.451, 0.0], [0.0, 0.0, 42.0]], "atoms_Å": ["O 0.86 1.58 1.96 held", "H 0.86 1.58 1.00 held", "O 3.67 6.42 2.00 held", "Zn 1.90 6.42 2.63 held", "Zn 4.48 4.81 2.59 held", "O 1.75 6.40 4.56 held", "O 4.61 4.81 4.59 held", "Zn 0.86 1.56 5.27 held", "Zn 3.64 6.43 5.17 held", "O 0.89 1.57 7.26", "O 3.57 6.42 7.16", "Zn 1.77 6.41 8.03", "Zn 4.56 4.80 7.74", "O 1.76 6.42 10.10", "O 4.54 4.80 9.69", "Zn 0.68 1.59 10.69", "Zn 3.70 6.40 10.43", "O 5.31 6.40 11.80", "H 5.17 6.31 12.76", "O 0.86 4.80 1.96 held", "H 0.86 4.80 1.00 held", "O 3.67 3.20 2.00 held", "Zn 1.90 3.19 2.63 held", "Zn 4.48 8.04 2.59 held", "O 1.75 3.18 4.56 held", "O 4.61 8.04 4.59 held", "Zn 0.86 4.79 5.27 held", "Zn 3.64 3.20 5.17 held", "O 0.88 4.80 7.26", "O 3.59 3.19 7.15", "Zn 1.78 3.19 8.01", "Zn 4.55 8.03 7.75", "O 1.80 3.19 10.03", "O 4.53 8.02 9.70", "Zn 0.67 4.79 10.68", "Zn 3.71 3.19 10.43", "O 5.14 3.19 11.95", "Si 4.67 2.98 13.52", "C 3.04 2.02 13.56", "C 4.37 4.62 14.40", "C 6.00 2.07 14.51", "C 5.52 1.55 15.88", "C 6.61 0.82 16.68", "C 6.08 0.23 17.98", "H 2.24 2.61 13.06", "H 3.11 1.05 13.03", "H 2.70 1.82 14.59", "H 3.61 5.23 13.90", "H 5.31 5.20 14.48", "H 4.02 4.44 15.43", "H 6.40 1.23 13.92", "H 6.85 2.77 14.65", "H 4.67 0.86 15.74", "H 5.14 2.39 16.49", "H 7.03 0.02 16.05", "H 7.44 1.52 16.89", "H 5.27 -0.50 17.79", "H 5.66 1.01 18.64", "H 6.87 -0.29 18.55"]}, "run_times": ["rev-vdW-DF2 relaxation of a molecule in VASP, with the learned potential PET-MAD-S choosing the steps, 4 runs (31 atoms): 263 to 441 s each on 32 vCPUs (AMD EPYC, Intel Xeon).", "single points of a molecule in VASP, in rev-vdW-DF2, optB88-vdW, BEEF-vdW (31 atoms): 317 s on 32 vCPUs (AMD EPYC).", "single points of a molecule in VASP, in r²SCAN+rVV10 (31 atoms): 409 s on 32 vCPUs (AMD EPYC).", "rev-vdW-DF2 relaxation of a molecule in VASP, with the learned potential PET-MAD-S choosing the steps (10 atoms): 458 s on 8 vCPUs (AMD EPYC).", "single points of a molecule in VASP, in rev-vdW-DF2, optB88-vdW, BEEF-vdW (10 atoms): 708 s on 8 vCPUs (AMD EPYC).", "single points of a molecule in VASP, in r²SCAN+rVV10 (10 atoms): 599 s on 8 vCPUs (AMD EPYC).", "search over packings with the learned potential PET-MAD-S and D3 (59 atoms): 353 s on 16 vCPUs (AMD EPYC).", "rev-vdW-DF2 relaxation in VASP, with the learned potential PET-MAD-S choosing the steps, 10 runs (59 to 137 atoms): 319 to 1,695 s each on 32 vCPUs (AMD EPYC, Intel Xeon).", "rev-vdW-DF2 relaxation in VASP, with the learned potential PET-MAD-S choosing the steps, 3 runs (38 atoms): 357 to 385 s each on 16 vCPUs (AMD EPYC, Intel Xeon).", "single points in VASP, in rev-vdW-DF2, optB88-vdW, BEEF-vdW, 3 runs (59 to 137 atoms): 802 to 3,012 s each on 32 vCPUs (AMD EPYC, Intel Xeon).", "single points in VASP, in r²SCAN+rVV10, 4 runs (38 to 137 atoms): 784 to 3,085 s each on 32 vCPUs (AMD EPYC, Intel Xeon).", "single points in VASP, in rev-vdW-DF2, with spin, 2 runs (59 to 137 atoms): 364 to 1,143 s each on 32 vCPUs (Intel Xeon).", "single points in VASP, in rev-vdW-DF2, optB88-vdW, BEEF-vdW (38 atoms): 1,048 s on 16 vCPUs (AMD EPYC).", "search over packings with the learned potential PET-MAD-S and D3 (137 atoms): 880 s on 32 vCPUs (AMD EPYC)."]}